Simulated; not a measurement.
{"material": "amorphous Si₉₅Al₅ oxynitride with 23% N", "family": "silicate, aluminate and oxynitride glasses", "design": {"Al": 5, "Mg": 0, "Sr": 0, "La": 0, "Y": 0, "Sc": 0, "Ta": 0, "Ti": 0, "nitrogen": 23}, "nominal_atomic_percent": {"Si": 34.28, "Al": 1.8, "O": 49.22, "N": 14.7}, "method": "One small cell of this glass, which a learned potential quenched from the melt. r²SCAN in the DFT code relaxed the atoms without spin, in a cell whose volume the potential had set, and HSE06 was run on the result. A gap lies between a cell's highest filled and lowest empty levels at Γ, so tail and defect states count. The formation energy is from the elements' crystals and O₂ and N₂ molecules, with no correction. The quench is many orders of magnitude faster than any real melt's, and the glass has no hydrogen or pores, so a deposited film may be denser or lighter. This composition may crystallise, unmix or lose nitrogen when it is really melted.", "check_against_measurements": "None of these values has been checked against measurements.", "atoms_in_the_cell": {"Al": 2, "N": 12, "O": 39, "Si": 27}, "shows_crystalline_order": false, "formation_energy_ev_per_atom": -2.374, "r2scan_gap_ev": 4.034, "hse06_gap_ev": 4.987, "relaxation": {"converged": true, "steps": 6, "energy_change_ev": -0.079, "largest_force_left_ev_per_angstrom": 0.041}, "structure_from_the_learned_potential": {"cubic_cell_side_angstrom": 10.234, "positions_angstrom": {"Al": [[6.345, 6.708, 8.983], [4.03, 7.87, 9.809]], "N": [[3.26, 0.675, 5.053], [0.582, 2.445, 0.774], [9.691, 4.905, 7.899], [0.449, 10.226, 5.198], [7.979, 8.822, 5.493], [8.219, 7.487, 1.248], [2.115, 7.858, 9.525], [1.125, 5.084, 0.134], [1.893, 5.552, 7.534], [3.922, 9.623, 9.262], [5.797, 2.762, 5.693], [3.559, 2.069, 10.105]], "O": [[4.542, 6.651, 8.472], [3.976, 9.164, 3.013], [8.303, 1.287, 5.543], [4.092, 4.142, 1.794], [5.885, 0.236, 5.049], [9.825, 9.766, 0.782], [6.831, 10.006, 1.022], [1.461, 0.502, 9.393], [5.241, 7.998, 5.092], [9.135, 9.699, 7.47], [4.353, 1.208, 7.361], [4.467, 4.14, 7.872], [1.48, 3.037, 8.587], [6.861, 5.045, 6.7], [7.182, 5.189, 9.184], [8.347, 1.707, 0.408], [2.564, 8.274, 4.966], [6.197, 5.706, 1.815], [6.076, 1.185, 9.232], [3.496, 6.501, 0.865], [5.941, 2.333, 1.263], [0.181, 5.348, 5.2], [8.776, 4.689, 1.055], [8.413, 5.782, 3.364], [4.046, 6.498, 3.303], [3.866, 1.659, 2.598], [9.549, 1.138, 2.797], [5.795, 7.743, 0.238], [7.368, 7.694, 8.036], [7.927, 2.981, 7.43], [0.22, 4.203, 2.885], [9.798, 8.803, 3.148], [6.616, 8.576, 3.062], [1.724, 0.174, 2.834], [0.735, 7.294, 1.512], [9.824, 7.311, 6.831], [8.418, 3.655, 4.789], [4.318, 5.457, 5.957], [2.041, 9.438, 7.252]], "Si": [[3.933, 7.916, 4.117], [7.594, 2.692, 5.832], [9.706, 8.328, 1.599], [4.481, 0.953, 8.979], [9.682, 1.16, 1.147], [4.804, 1.231, 5.795], [9.083, 10.178, 5.903], [6.814, 1.262, 0.421], [4.537, 5.688, 1.979], [4.336, 2.581, 1.341], [3.257, 0.382, 3.338], [8.484, 8.224, 7.044], [1.777, 6.685, 0.423], [5.395, 4.272, 6.475], [2.079, 9.723, 5.689], [1.821, 2.029, 9.828], [6.798, 8.467, 1.43], [3.638, 5.552, 7.487], [7.879, 5.847, 1.825], [0.977, 4.572, 8.7], [0.311, 5.874, 6.732], [2.261, 9.406, 8.864], [9.424, 4.715, 4.072], [0.254, 10.231, 3.505], [0.104, 4.106, 1.241], [7.976, 4.554, 7.913], [6.492, 8.975, 4.663]]}}, "structure_relaxed_by_dft": {"cubic_cell_side_angstrom": 10.234, "positions_angstrom": {"Al": [[6.347, 6.691, 8.973], [4.026, 7.875, 9.795]], "N": [[3.274, 0.669, 5.045], [0.581, 2.44, 0.771], [9.681, 4.912, 7.891], [0.439, 10.229, 5.203], [7.962, 8.844, 5.519], [8.215, 7.48, 1.271], [2.114, 7.863, 9.521], [1.115, 5.082, 0.128], [1.889, 5.551, 7.539], [3.93, 9.633, 9.262], [5.799, 2.779, 5.709], [3.558, 2.065, 10.091]], "O": [[4.534, 6.655, 8.457], [3.979, 9.173, 3.0], [8.279, 1.269, 5.586], [4.084, 4.137, 1.803], [5.887, 0.256, 5.021], [9.816, 9.757, 0.777], [6.834, 9.999, 1.004], [1.456, 0.511, 9.38], [5.229, 8.024, 5.101], [9.174, 9.673, 7.481], [4.364, 1.209, 7.349], [4.465, 4.146, 7.88], [1.482, 3.043, 8.579], [6.853, 5.06, 6.708], [7.169, 5.165, 9.188], [8.346, 1.727, 0.422], [2.561, 8.285, 4.957], [6.193, 5.702, 1.827], [6.086, 1.193, 9.216], [3.491, 6.495, 0.858], [5.94, 2.328, 1.265], [0.189, 5.366, 5.193], [8.791, 4.692, 1.062], [8.401, 5.745, 3.379], [4.056, 6.509, 3.303], [3.856, 1.651, 2.568], [9.553, 1.129, 2.789], [5.786, 7.74, 0.236], [7.395, 7.665, 8.038], [7.926, 2.982, 7.453], [0.226, 4.177, 2.891], [9.801, 8.807, 3.152], [6.591, 8.599, 3.053], [1.725, 0.162, 2.844], [0.726, 7.295, 1.502], [9.843, 7.315, 6.813], [8.468, 3.636, 4.833], [4.312, 5.458, 5.96], [2.054, 9.447, 7.246]], "Si": [[3.935, 7.937, 4.11], [7.6, 2.692, 5.855], [9.703, 8.328, 1.612], [4.495, 0.96, 8.963], [9.675, 1.147, 1.147], [4.808, 1.233, 5.782], [9.087, 10.178, 5.93], [6.812, 1.262, 0.414], [4.526, 5.686, 1.98], [4.334, 2.579, 1.325], [3.258, 0.384, 3.332], [8.496, 8.215, 7.049], [1.758, 6.69, 0.406], [5.395, 4.283, 6.484], [2.078, 9.737, 5.686], [1.815, 2.032, 9.817], [6.792, 8.465, 1.432], [3.634, 5.543, 7.481], [7.881, 5.838, 1.836], [0.964, 4.571, 8.688], [0.31, 5.872, 6.728], [2.27, 9.418, 8.859], [9.439, 4.7, 4.083], [0.258, 10.232, 3.511], [0.11, 4.098, 1.248], [7.961, 4.553, 7.912], [6.485, 8.985, 4.669]]}}, "run_times": ["a learned potential's quench at 7 K/ps in LAMMPS, 4 melts to a run, 4 runs (399 to 402 atoms): 4,687 to 5,876 s each on 4 vCPUs (AMD EPYC).", "a learned potential's quench of 6 small cells in LAMMPS (80 atoms): 298 s on 4 vCPUs (AMD EPYC).", "r²SCAN relaxation, 6 runs (78 to 80 atoms): 17 to 50 s each on 16 vCPUs (AMD EPYC, Intel Xeon).", "r²SCAN single point, 6 runs (78 to 80 atoms): 5 to 13 s each on 16 vCPUs (AMD EPYC, Intel Xeon).", "HSE06 single point, 6 runs (78 to 80 atoms): 14 to 25 s each on 16 vCPUs (AMD EPYC, Intel Xeon)."]}